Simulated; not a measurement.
{"formula": "Na4MgSi2Te6", "space_group": "C2", "property": "band gap", "method": {"name": "HSE06, without phonons or spin–orbit coupling, but for the values that name the coupling", "program": "dft", "known_error": "In our tests on 150 semiconductors to which it gave 1 to 4 eV, HSE06 missed the measured gap by 0.3 eV on average, and was up to about 1 eV too narrow in ionic ones."}, "notes": ["HSE06's band edges were sought on its k-mesh, at points where the ground state's bands lie at or near their edges, and where its own levels pointed to a narrower gap. So a place that symmetry doesn't fix is usually taken from those bands, and is only rough.", "The change that spin–orbit coupling makes to the gap is from HSE06 made self-consistent with it.", "In our tests on 16 gaps under 4 eV, HSE06 with the coupling was 0.2 eV narrower than measured on average, and it can be 1 eV narrower in an ionic crystal.", "Coordinates of k are in the reciprocal axes of the conventional cell."], "structure": {"cell": {"a": 8.123, "b": 12.818, "c": 7.574, "beta": 107.07}, "sites": [["Na", "2a", 0, 0, 0], ["Na", "2a", 0, 0.3063, 0], ["Na", "2a", 0, 0.6277, 0], ["Na", "2b", 0, 0.4625, 0.5], ["Mg", "2b", 0, 0.8172, 0.5], ["Si", "4c", 0.1506, 0.1431, 0.5545], ["Te", "4c", 0.2268, 0.975, 0.7343], ["Te", "4c", 0.2373, 0.654, 0.7206], ["Te", "4c", 0.2357, 0.7994, 0.2498]], "relaxed_in": "r²SCAN+rVV10", "starting_structure": "a guess, made by putting other elements into another crystal's structure, and relaxing or resizing it with learned potentials"}, "values": {"band_gap_eV": 2.59, "gap_type": "indirect, but nearly direct", "valence_top_at": "near k = (0.4, 0, 0.33)", "conduction_bottom_at": "near k = (0.13, 0, 0.39)", "least_direct_gap_eV": 2.62, "least_direct_gap_at": "near k = (0.2, 0, 0.33)", "band_gap_with_spin_orbit_eV": 2.42, "gap_type_with_spin_orbit": "indirect", "least_direct_gap_with_spin_orbit_eV": 2.49}, "ground_state": {"method": "r²SCAN+rVV10", "program": "dft", "energy_above_hull_meV_per_atom": 0, "band_gap_eV": 2.19, "band_gap_with_spin_orbit_eV": 2.04, "magnetic_order": "none"}, "notes_on_the_results": {"notes": ["At their nearest, the two edges' k-points lie 0.21 Å⁻¹ apart."]}, "run_times": {"this_property": ["HSE06 single point with band energies, 2 runs (13 atoms): 12 s (18 k-points, bands at 5 k-points) and 48 s (3×3×3 k-mesh, bands at 10 k-points) on 16 vCPUs.", "HSE06+SOC single point with band energies (13 atoms, 18 k-points, bands at 5 k-points): 2.6 min on 32 vCPUs (Intel Xeon).", "Together these used 99 vCPU-minutes."]}}